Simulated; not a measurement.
{"formula": "YPtSi2", "space_group": "Immm", "property": "plasma frequency and Fermi velocity", "method": {"name": "r²SCAN", "program": "The DFT code and BoltzTraP2 26.3.1", "known_error": "In our tests on 28 metals, its plasma frequencies missed the measured ones by 13% in the median and were mostly too high, most of all in the magnets Fe and FeSn, at 1.7 and 2.6 times the measured."}, "notes": ["BoltzTraP2 interpolated the bands from 359 irreducible k-points. The sums over the Fermi surface are at 300 K, without spin–orbit coupling. The plasma frequency is Drude's, unscreened. All electrons are taken to have one mean free path λ, which isn't calculated. Correlations that make electrons heavier are left out."], "structure": {"cell": {"a": 4.235, "b": 8.465, "c": 16.048}, "sites": [["Y", "4g", 0, 0.2413, 0], ["Y", "4i", 0, 0, 0.2007], ["Pt", "8l", 0, 0.2456, 0.3514], ["Si", "4i", 0, 0, 0.4283], ["Si", "4j", 0.5, 0, 0.0724], ["Si", "8l", 0, 0.3507, 0.2016]], "relaxed_in": "r²SCAN", "starting_structure": "a guess, made by putting other elements into another crystal's structure, and relaxing or resizing it with learned potentials"}, "values": {"plasma_frequency_eV": 3.16, "rms_fermi_velocity_1e5_m_per_s": 5.65, "resistivity_times_mean_free_path_1e-16_ohm_m2": 29.6, "lowest_plasma_frequency_eV": 2.27, "highest_plasma_frequency_eV": 4.02, "resistivity_times_mean_free_path_along_best_axis_1e-16_ohm_m2": 19.0, "resistivity_times_mean_free_path_along_worst_axis_1e-16_ohm_m2": 50.5}, "ground_state": {"method": "r²SCAN", "program": "dft", "energy_above_hull_meV_per_atom": 2, "magnetic_order": "none"}, "notes_on_the_results": {"notes": ["The plasma frequency is 4.02 eV along a, 2.94 along c and 2.27 along b, with a root mean square of 3.16. On their own k-mesh, these sums have 0.22 states per eV and atom at the Fermi level.", "The resistivity times λ is 19.0 × 10⁻¹⁶ Ω m² along a, 34.3 along c and 50.5 along b, with a harmonic mean of 29.6."]}, "run_times": {"this_property": ["r²SCAN single point with band energies, 5 runs (16 atoms, 160 k-points): from 12 s (bands at 60 k-points) to 35 s (bands at 320 k-points) on 16 vCPUs (AMD EPYC), summing to 2.0 min.", "BoltzTraP2, band interpolation and Boltzmann transport, 3 runs (16 atoms, 6 bands): from 3 s (146 irreducible k-points) to 5 s (359 irreducible k-points) on 4 vCPUs (AMD EPYC), summing to 12 s.", "Together these used 33 vCPU-minutes."]}}